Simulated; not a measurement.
{"formula": "La2Pd5Sn2", "space_group": "P4/mmm", "property": "Bader charges", "method": {"name": "r²SCAN, with Bader's analysis of the density", "program": "our DFT code", "known_error": "In our tests on over 100 crystals, our DFT code's and VASP's mean charges of an element differed by 0.01 e in the median, and by about 0.3 e at most, in perchlorates, where our DFT code's match a calculation with all the electrons."}, "notes": ["Sites are numbered by element in the order of the structure's list, and are given only where an element's atoms differ by 0.05 e or more.", "A Bader charge is not an oxidation state: in a salt it's usually smaller, and in an alloy it also counts how the atoms share the space.", "Our own script averages the atoms' charges, and gives any maximum of the density on a bond between two like atoms of a non-metal or metalloid to those atoms.", "Electrons between the atoms, as in an electride, count as an atom's unless the density has a maximum there.", "The values leave out spin–orbit coupling."], "structure": {"cell": {"a": 4.598, "c": 9.052}, "sites": [["La", "1a", 0, 0, 0], ["La", "1b", 0, 0, 0.5], ["Pd", "1c", 0.5, 0.5, 0], ["Pd", "4i", 0, 0.5, 0.2066], ["Sn", "2h", 0.5, 0.5, 0.344]], "relaxed_in": "r²SCAN", "starting_structure": "a guess, made by putting other elements into a known structure and scaling its cell"}, "values": {"mean_charges_e": {"La": 1.58, "Pd": -0.64, "Sn": 0.03}, "charges_of_unlike_sites_e": {"La1": 1.53, "La2": 1.63, "Pd1": -0.49, "Pd2": -0.68}, "mean_basin_volumes_Å3": {"La": 21.5, "Pd": 20.7, "Sn": 22.4}}, "ground_state": {"method": "r²SCAN", "program": "our DFT code", "energy_above_hull_meV_per_atom": 79, "magnetic_order": "none"}, "run_times": {"this_property": ["Our DFT code, r²SCAN single point with Bader charges (9 atoms, 486 k-points): 20 s on 4 vCPUs (AMD EPYC)."]}}